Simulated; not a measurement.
{"property": "ideal tensile strength", "host": "CuAl2", "host_structure": "C16", "load": "tension along [1 1 0]", "series": ["Ideal strengths of C16 CuAl2", "The ideal strength of C16 crystals in tension along [1 1 0]"], "definition": "The crystal is stretched along [1 1 0], which is z, with its atoms and the other five stresses relaxed. The x axis is along [0 0 1]. The ideal strength is the first peak of the true stress against the engineering strain, along a path that keeps the cell's periodicity and the symmetry that the load leaves. It is an upper bound for a crystal with no defects, and real ones usually fail far below it.", "method": "r²SCAN, PBEsol and RPBE each relaxed the crystal and followed its own path, in VASP 6.6.1 (a patched build), in a cell of 6 atoms with 1,000 k-points and Methfessel–Paxton smearing of 0.2 eV. All values are from plane waves to 600 eV and the PAW datasets Cu_GW and Al. Stresses were corrected for the basis's Pulay stress. An optimiser of ours relaxed whatever the load's symmetry leaves free, until what was left should change the stress by about 1% or 0.02 GPa, though a point, even the peak, can be some 6% high where the crystal is about to give way. The highest point was then nudged, within that symmetry, and relaxed again more tightly. A fall of under 2% or 0.12 GPa isn't counted as a peak. The peak is the highest calculated point, so its strain can be off by half a step, and its stress can be about 2% low. The runs had no spin. r²SCAN's path was tested near its highest stress, and further back if it was unstable there. The test took the phonons by finite displacements (Phonopy), at the 6 wavevectors of a supercell of 36 atoms with 108 k-points, and long waves in every direction from the elastic constants under that stress. It misses instabilities at other wavevectors, and any that has healed by that strain. Wavevectors are in the conventional cell's reciprocal vectors. A long wave's stiffness isn't given where a phonon at Γ is imaginary. There is no spin–orbit coupling, zero-point motion or temperature.", "known_errors": "On the cases calculated so far, the main method missed its check against published measurements, most of them taken from abstracts or at second hand: the limit in tension should be at least the strength of the best whiskers, nanowires and sheets, and was 2.4 times that at the median of 31 axes. But it was over 10% below in 5, mostly fcc metals along [1 1 0], whose measurements are themselves doubtful. Over all, the order was right in 84% of the pairs whose measurements differ by over 30%. In a sample of cases, a finer k-mesh with less smearing moved most peaks by under 1%, but several metals' by up to 7%. Where a curve pauses, the mesh can also decide whether that pause counts as the first peak, and so change the value severalfold. Single points in a second code, our DFT code, on the same structures gave most peak stresses within 2%, and all over 1 GPa within 6%. A metal's first slope is less certain than its peak. ", "doubts": ["Some of these results are doubtful; see the notes after them."], "peak_stress_GPa": {"r2SCAN": 14.8, "PBEsol": 13.5, "RPBE": 11.2}, "agreement": "The methods span 3.6 GPa, or 27% of their mean size.", "strain_at_the_peak_percent": {"r2SCAN": 25.0, "PBEsol": 15.0, "RPBE": 13.7}, "how_the_path_ends": {"r2SCAN, PBEsol and RPBE": "The stress passes through a smooth peak."}, "earlier_instability": "In r²SCAN the path becomes unstable at about 4.7% strain and 6.22 GPa, which is 42% of its highest stress, by a long elastic wave that runs along about (1, 0, 0) in x, y and z and moves the atoms along (0, 0, 1). Beyond that the crystal would leave this path. It may fail there, or turn into a less symmetric form that carries more, which wasn't followed.", "peak_stress_over_modulus_under_this_load_r2SCAN": 0.087, "unstrained_crystal": {"space_group": "I4/mcm (140)", "conventional_cell_to_which_the_indices_refer": {"r2SCAN": {"a_ang": 5.986, "c_ang": 4.807}, "PBEsol": {"a_ang": 5.997, "c_ang": 4.826}, "RPBE": {"a_ang": 6.101, "c_ang": 4.917}}, "modulus_under_this_load_from_the_elastic_constants_r2SCAN_GPa": 171, "the_same_from_a_parabola_through_the_path's_first_three_points_r2SCAN_GPa": 176, "structure_r2SCAN": {"cell_ang": [[2.403, -4.233, 0.0], [2.403, 4.233, 0.0], [-2.403, 0.0, 4.233]], "atoms_ang": ["Cu 1.202 0.000 0.000", "Cu 3.605 0.000 0.000", "Al 0.000 -2.116 3.466", "Al 2.403 2.116 0.766", "Al 0.000 0.766 2.116", "Al 2.403 -0.766 2.116"]}}, "path_r2SCAN": {"columns": ["strain_percent", "stress_GPa", "energy_meV_per_atom", "volume_change_percent", "strain_along_x_percent", "strain_along_y_percent", "the_Al–Al_bond_that_stretches_most_ang"], "rows": ["0.0 | -0.01 | 0.0 | 0.0 | 0.0 | 0.0 | 2.85", "1.0 | 1.68 | 0.8 | 0.5 | -0.3 | -0.2 | 2.862", "2.5 | 3.96 | 4.6 | 1.3 | -0.6 | -0.6 | 2.881", "5.0 | 6.51 | 16.2 | 2.2 | -1.3 | -1.4 | 2.914", "7.5 | 9.36 | 33.4 | 3.5 | -1.4 | -2.3 | 2.956", "10.0 | 12.1 | 56.5 | 5.0 | -1.0 | -3.5 | 3.005", "12.5 | 13.7 | 84.2 | 6.4 | -0.7 | -4.7 | 3.064", "15.0 | 13.5 | 112.9 | 7.1 | -0.9 | -5.9 | 3.12", "17.5 | 13.4 | 140.7 | 8.1 | -0.7 | -7.3 | 3.174", "20.0 | 13.7 | 168.2 | 9.2 | -0.3 | -8.7 | 3.249", "22.5 | 14.4 | 196.7 | 10.6 | -0.4 | -9.4 | 3.315", "25.0 | 14.8 | 226.2 | 11.7 | -1.2 | -9.6 | 3.357", "26.2 | 14.6 | 240.9 | 12.2 | -1.4 | -9.8 | 3.39", "27.5 | 14.1 | 255.2 | 12.6 | -0.7 | -11.1 | 3.466"]}, "tests_of_stability_r2SCAN": {"columns": ["strain_percent", "lowest_phonon", "stiffness_of_the_softest_long_wave_GPa"], "rows": ["2.5 | 2.20 THz at q = (0.5, 0.5, 0) | 13.3", "5.0 | 1.96 THz at q = (0.5, 0.5, 0) | -1.7", "10.0 | 1.07 THz at q = (0.5, 0.5, 0) | -9.6", "15.0 | 0.84i THz at q = (0.5, 0.5, 0) | -11.5", "22.5 | 2.07i THz at Γ | –"]}, "path_PBEsol_strain_percent_and_stress_GPa": "0.0 0.01; 1.0 1.67; 2.5 3.98; 5.0 6.69; 7.5 9.49; 10.0 12.0; 12.5 13.4; 15.0 13.5; 17.5 13.2", "path_RPBE_strain_percent_and_stress_GPa": "0.0 -0.03; 1.0 1.44; 2.5 3.46; 5.0 5.79; 7.5 8.03; 10.0 9.9; 12.5 11.2; 13.7 11.2; 15.0 11.2; 17.5 10.1", "at_the_highest_stress_r2SCAN": {"space_group": "Fmmm (69)", "stresses_xx_yy_zz_yz_xz_xy_GPa_tension_positive": [0.0, 0.0, 14.8, 0.0, 0.0, 0.0], "bonds_in_the_cell_with_their_lengths_unstrained_and_here_ang": ["2 Al–Al: 2.85 to 3.36", "8 Cu–Al: 2.55 to 2.96", "1 Al–Al: 2.70 to 2.92", "8 Al–Al: 3.07 to 3.09", "8 Cu–Al: 2.55 to 2.55", "2 Cu–Cu: 2.40 to 2.38", "1 Al–Al: 2.70 to 2.65", "2 Al–Al: 2.85 to 2.65"], "new_neighbours_ang": ["4 Al–Al: 2.90"], "structure": {"cell_ang": [[2.375, -3.828, 0.0], [2.375, 3.828, 0.0], [-2.375, 0.0, 5.291]], "atoms_ang": ["Cu 1.188 0.000 0.000", "Cu 3.563 0.000 0.000", "Al 0.000 -1.914 4.105", "Al 2.375 1.914 1.186", "Al 0.000 0.587 2.645", "Al 2.375 -0.587 2.645"]}}, "notes_on_the_results": {"doubts": ["In r²SCAN the structure changes abruptly, or the stress dips, just past 12.5% strain and 13.7 GPa, so its highest stress may be another form's.", "The functionals peak at very different strains, so they may not fail in the same way."]}, "run_times": ["r²SCAN relaxation of the crystal, in VASP (6 atoms): 330 s on 32 vCPUs (AMD EPYC).", "r²SCAN relaxations along the path, in VASP, 2 runs (6 atoms): 463 to 1,261 s each on 32 vCPUs (AMD EPYC).", "r²SCAN phonons and stiffness of the unstrained crystal, in VASP (24 atoms): 1,826 s on 32 vCPUs (Intel Xeon).", "r²SCAN phonons and stiffness of the strained crystal, in VASP, 5 runs (36 atoms): 5,548 to 7,859 s each on 32 vCPUs (AMD EPYC, Intel Xeon).", "PBEsol relaxation of the crystal, in VASP (6 atoms): 41 s on 32 vCPUs (AMD EPYC).", "PBEsol relaxations along the path, in VASP (6 atoms): 390 s on 32 vCPUs (AMD EPYC).", "RPBE relaxation of the crystal, in VASP (6 atoms): 67 s on 32 vCPUs (AMD EPYC).", "RPBE relaxations along the path, in VASP (6 atoms): 621 s on 32 vCPUs (AMD EPYC)."]}